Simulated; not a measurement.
{"series": "Adsorption of GaMe3 on hexagonal La₂O₃(0001)", "what_changes": "how the surface is ended", "about": "These values are gathered from the members' own records, and the series may have further members that aren't given here. A pair of members is compared in the methods that have both. The methods disagree on it if two put it in opposite orders, each by more than any stated margin, and it's otherwise too close to tell if one is within that margin. Signs are counted likewise. A percentage is null where the mean size is within the margin. Agreement between methods doesn't show that they're right.", "quantities": [{"quantity": "adsorption energy, in eV", "methods_and_checks": ["Plane-wave PAW DFT, with one adsorbate in a periodic slab's cell. A learned potential proposed the poses, r²SCAN+rVV10 relaxed the best, and the other functionals took its lowest structure, which they relaxed again on metals and left as it was elsewhere, so another form may be lower in them. Each value is for the lowest structure found in which the adsorbate stays whole, counted from the clean slab and the free adsorbate, and is negative for binding. A member that reacted in every start, or in effect in its lowest structure, is missing. Reactions weren't searched for and no barrier was calculated, so a member with no remark on a lower product may be only metastable too. Members can also differ in their cell, as each one's coverage shows, and unlike surfaces in their slab's thickness and in how fully they're ended."], "members": [{"member": "bare hexagonal La₂O₃(0001)", "note": "0.8 per nm²; Ga bonded to the surface's O at 1.97 Å; its class is unchecked against measurements", "r²SCAN+rVV10": -1.85, "rev-vdW-DF2": -1.47, "RPBE-D3": -1.27, "HSE06-D3": -2.07, "ωB97M-V": -1.85}, {"member": "fluorinated hexagonal La₂O₃(0001), with 15.0 F per nm²", "note": "0.8 per nm²; C bonded to the surface's La at 2.99 Å; counted from a metastable form of the clean slab; its class is unchecked against measurements", "r²SCAN+rVV10": -1.03, "rev-vdW-DF2": -0.75, "RPBE-D3": -0.65, "HSE06-D3": -1.07, "ωB97M-V": -1.01}, {"member": "hydroxylated hexagonal La₂O₃(0001), with 10.0 OH per nm²", "note": "0.8 per nm²; Ga bonded to the surface's O at 1.99 Å, with 1 La–O bond of the slab opened; counted from a metastable form of the clean slab; its class is unchecked against measurements", "r²SCAN+rVV10": -1.66, "rev-vdW-DF2": -1.35, "RPBE-D3": -1.48, "HSE06-D3": -1.79, "ωB97M-V": -1.64}], "agreement": {"margin": 0.05, "all methods": {"on_each_member's_sign": {"agree": 3, "disagree": 0}, "on_each_pair's_order": {"agree": 2, "disagree": 1}}, "rev-vdW-DF2 against r²SCAN+rVV10": {"on_each_member's_sign": {"agree": 3, "disagree": 0}, "on_each_pair's_order": {"agree": 3, "disagree": 0}, "mean_difference": 0.323, "mean_absolute_difference_as_percent_of_the_mean_size": 21.4, "mean_absolute_difference_in_changes_between_members_as_percent_of_their_mean_size": 12.2}, "RPBE-D3 against r²SCAN+rVV10": {"on_each_member's_sign": {"agree": 3, "disagree": 0}, "on_each_pair's_order": {"agree": 2, "disagree": 1}, "mean_difference": 0.38, "mean_absolute_difference_as_percent_of_the_mean_size": 25.1, "mean_absolute_difference_in_changes_between_members_as_percent_of_their_mean_size": 48.8}, "HSE06-D3 against r²SCAN+rVV10": {"on_each_member's_sign": {"agree": 3, "disagree": 0}, "on_each_pair's_order": {"agree": 3, "disagree": 0}, "mean_difference": -0.13, "mean_absolute_difference_as_percent_of_the_mean_size": 8.6, "mean_absolute_difference_in_changes_between_members_as_percent_of_their_mean_size": 22.0}, "ωB97M-V against r²SCAN+rVV10": {"on_each_member's_sign": {"agree": 3, "disagree": 0}, "on_each_pair's_order": {"agree": 3, "disagree": 0}, "mean_difference": 0.0133, "mean_absolute_difference_as_percent_of_the_mean_size": 0.9, "mean_absolute_difference_in_changes_between_members_as_percent_of_their_mean_size": 2.4}}}]}